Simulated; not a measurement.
{"formula": "LaSiF7", "space_group": "P2_1/m", "property": "infrared spectrum", "method": {"name": "r²SCAN, from the harmonic vibrations at Γ and the Born charges", "program": "dft", "known_error": "In our tests of r²SCAN on 200 measured infrared and Raman lines of 41 crystals, half of the frequencies were within 1.6% and nine in ten within 7%, soft ones worst, but no intensity was compared with a measurement."}, "notes": ["By symmetry, the optical modes are 16Ag + 11Bg, seen in Raman spectra alone; and 10Au + 14Bu, seen in infrared spectra alone.", "Only a few kinds of bond are examined in naming a mode's motion, so it may also stretch others.", "The lines are at their harmonic, transverse frequencies. Stability away from Γ wasn't calculated. Intensities are areas, averaged over directions and for a mole of the formula as it's written. A relative one has the largest as 100, and is null where symmetry forbids the line. Brackets give the direction of the field that is absorbed. Only the main shares of the kinetic energy are given.", "The remaining notes are on the crystal's structure and ground state.", "The gap of a halide in r²SCAN is typically 25 to 35% too narrow, by our tests."], "caution": "Some of these results are doubtful; see the notes after them.", "values": {"infrared_active_lines": 24, "strongest_line_cm-1": 739, "its_intensity_km_per_mol": 901, "total_intensity_km_per_mol": 3700, "highest_polar_longitudinal_frequency_cm-1": 862, "lines": [{"frequency_cm-1": 13, "symmetry": "Bg", "relative_intensity": null, "raman_active": true, "kinetic_energy": "F 75%, La 24%", "motion": "turns SiF₆ groups"}, {"frequency_cm-1": 43, "symmetry": "Au (∥ b)", "relative_intensity": 15, "raman_active": false, "kinetic_energy": "F 87%", "motion": "stretches La–F"}, {"frequency_cm-1": 46, "symmetry": "Au (∥ b)", "relative_intensity": 1, "raman_active": false, "kinetic_energy": "F 97%", "motion": "turns SiF₆ groups"}, {"frequency_cm-1": 49, "symmetry": "Bg", "relative_intensity": null, "raman_active": true, "kinetic_energy": "F 90%", "motion": "turns SiF₆ groups"}, {"frequency_cm-1": 71, "symmetry": "Bg", "relative_intensity": null, "raman_active": true, "kinetic_energy": "F 66%, La 28%"}, {"frequency_cm-1": 79, "symmetry": "Ag", "relative_intensity": null, "raman_active": true, "kinetic_energy": "F 60%, La 38%", "motion": "turns SiF₆ groups"}, {"frequency_cm-1": 100, "symmetry": "Ag", "relative_intensity": null, "raman_active": true, "kinetic_energy": "F 69%, La 20%"}, {"frequency_cm-1": 121, "symmetry": "Au (∥ b)", "relative_intensity": 12, "raman_active": false, "kinetic_energy": "F 92%", "motion": "turns SiF₆ groups"}, {"frequency_cm-1": 124, "symmetry": "Bg", "relative_intensity": null, "raman_active": true, "kinetic_energy": "F 60%, La 33%", "motion": "shifts SiF₆ groups"}, {"frequency_cm-1": 133, "symmetry": "Au (∥ b)", "relative_intensity": 4, "raman_active": false, "kinetic_energy": "F 66%, La 29%"}, {"frequency_cm-1": 136, "symmetry": "Bu (⊥ b)", "relative_intensity": 1, "raman_active": false, "kinetic_energy": "F 92%", "motion": "turns SiF₆ groups"}, {"frequency_cm-1": 152, "symmetry": "Ag", "relative_intensity": null, "raman_active": true, "kinetic_energy": "F 44%, La 41%"}, {"frequency_cm-1": 164, "symmetry": "Bu (⊥ b)", "relative_intensity": 17, "raman_active": false, "kinetic_energy": "F 57%, La 39%"}, {"frequency_cm-1": 168, "symmetry": "Ag", "relative_intensity": null, "raman_active": true, "kinetic_energy": "F 52%, La 44%"}, {"frequency_cm-1": 182, "symmetry": "Ag", "relative_intensity": null, "raman_active": true, "kinetic_energy": "F 58%, La 40%"}, {"frequency_cm-1": 194, "symmetry": "Bu (⊥ b)", "relative_intensity": 31, "raman_active": false, "kinetic_energy": "F 50%, La 47%", "motion": "stretches La–F"}, {"frequency_cm-1": 207, "symmetry": "Bg", "relative_intensity": null, "raman_active": true, "kinetic_energy": "F 95%", "motion": "stretches La–F"}, {"frequency_cm-1": 210, "symmetry": "Ag", "relative_intensity": null, "raman_active": true, "kinetic_energy": "F 93%"}, {"frequency_cm-1": 221, "symmetry": "Bu (⊥ b)", "relative_intensity": 6, "raman_active": false, "kinetic_energy": "F 94%"}, {"frequency_cm-1": 237, "symmetry": "Au (∥ b)", "relative_intensity": 0, "raman_active": false, "kinetic_energy": "F 100%", "motion": "bends SiF₆ groups"}, {"frequency_cm-1": 250, "symmetry": "Bg", "relative_intensity": null, "raman_active": true, "kinetic_energy": "F 100%", "motion": "bends SiF₆ groups"}, {"frequency_cm-1": 258, "symmetry": "Au (∥ b)", "relative_intensity": 0, "raman_active": false, "kinetic_energy": "F 100%", "motion": "bends SiF₆ groups"}, {"frequency_cm-1": 264, "symmetry": "Bg", "relative_intensity": null, "raman_active": true, "kinetic_energy": "F 100%", "motion": "bends SiF₆ groups"}, {"frequency_cm-1": 285, "symmetry": "Bu (⊥ b)", "relative_intensity": 0, "raman_active": false, "kinetic_energy": "F 100%", "motion": "bends SiF₆ groups"}, {"frequency_cm-1": 289, "symmetry": "Ag", "relative_intensity": null, "raman_active": true, "kinetic_energy": "F 98%", "motion": "bends SiF₆ groups"}, {"frequency_cm-1": 303, "symmetry": "Ag", "relative_intensity": null, "raman_active": true, "kinetic_energy": "F 95%", "motion": "stretches La–F"}, {"frequency_cm-1": 319, "symmetry": "Bu (⊥ b)", "relative_intensity": 24, "raman_active": false, "kinetic_energy": "F 92%", "motion": "stretches La–F"}, {"frequency_cm-1": 370, "symmetry": "Au (∥ b)", "relative_intensity": 0, "raman_active": false, "kinetic_energy": "F 100%", "motion": "bends SiF₆ groups"}, {"frequency_cm-1": 383, "symmetry": "Bg", "relative_intensity": null, "raman_active": true, "kinetic_energy": "F 100%", "motion": "bends SiF₆ groups"}, {"frequency_cm-1": 388, "symmetry": "Bu (⊥ b)", "relative_intensity": 2, "raman_active": false, "kinetic_energy": "F 100%", "motion": "bends SiF₆ groups"}, {"frequency_cm-1": 397, "symmetry": "Ag", "relative_intensity": null, "raman_active": true, "kinetic_energy": "F 99%", "motion": "bends SiF₆ groups"}, {"frequency_cm-1": 403, "symmetry": "Ag", "relative_intensity": null, "raman_active": true, "kinetic_energy": "F 100%", "motion": "bends SiF₆ groups"}, {"frequency_cm-1": 408, "symmetry": "Bu (⊥ b)", "relative_intensity": 0, "raman_active": false, "kinetic_energy": "F 99%", "motion": "bends SiF₆ groups"}, {"frequency_cm-1": 477, "symmetry": "Au (∥ b)", "relative_intensity": 3, "raman_active": false, "kinetic_energy": "F 76%, Si 23%", "motion": "bends SiF₆ groups"}, {"frequency_cm-1": 477, "symmetry": "Ag", "relative_intensity": null, "raman_active": true, "kinetic_energy": "F 99%", "motion": "stretches Si–F antisymmetrically"}, {"frequency_cm-1": 478, "symmetry": "Bg", "relative_intensity": null, "raman_active": true, "kinetic_energy": "F 82%, Si 17%", "motion": "bends SiF₆ groups"}, {"frequency_cm-1": 484, "symmetry": "Bu (⊥ b)", "relative_intensity": 3, "raman_active": false, "kinetic_energy": "F 71%, Si 27%", "motion": "bends SiF₆ groups"}, {"frequency_cm-1": 484, "symmetry": "Au (∥ b)", "relative_intensity": 0, "raman_active": false, "kinetic_energy": "F 95%", "motion": "stretches Si–F antisymmetrically"}, {"frequency_cm-1": 485, "symmetry": "Bg", "relative_intensity": null, "raman_active": true, "kinetic_energy": "F 92%", "motion": "stretches Si–F antisymmetrically"}, {"frequency_cm-1": 495, "symmetry": "Bu (⊥ b)", "relative_intensity": 4, "raman_active": false, "kinetic_energy": "F 69%, Si 29%", "motion": "bends SiF₆ groups"}, {"frequency_cm-1": 496, "symmetry": "Ag", "relative_intensity": null, "raman_active": true, "kinetic_energy": "F 76%, Si 22%", "motion": "bends SiF₆ groups"}, {"frequency_cm-1": 508, "symmetry": "Ag", "relative_intensity": null, "raman_active": true, "kinetic_energy": "F 79%, Si 19%", "motion": "bends SiF₆ groups"}, {"frequency_cm-1": 562, "symmetry": "Bu (⊥ b)", "relative_intensity": 1, "raman_active": false, "kinetic_energy": "F 99%", "motion": "stretches Si–F antisymmetrically"}, {"frequency_cm-1": 689, "symmetry": "Bu (⊥ b)", "relative_intensity": 89, "raman_active": false, "kinetic_energy": "Si 52%, F 48%", "motion": "stretches Si–F antisymmetrically"}, {"frequency_cm-1": 701, "symmetry": "Au (∥ b)", "relative_intensity": 89, "raman_active": false, "kinetic_energy": "Si 57%, F 43%", "motion": "stretches Si–F antisymmetrically"}, {"frequency_cm-1": 705, "symmetry": "Bu (⊥ b)", "relative_intensity": 5, "raman_active": false, "kinetic_energy": "F 95%", "motion": "stretches Si–F"}, {"frequency_cm-1": 705, "symmetry": "Bg", "relative_intensity": null, "raman_active": true, "kinetic_energy": "Si 59%, F 41%", "motion": "stretches Si–F antisymmetrically"}, {"frequency_cm-1": 707, "symmetry": "Ag", "relative_intensity": null, "raman_active": true, "kinetic_energy": "F 52%, Si 47%", "motion": "stretches Si–F antisymmetrically"}, {"frequency_cm-1": 719, "symmetry": "Ag", "relative_intensity": null, "raman_active": true, "kinetic_energy": "F 83%, Si 17%", "motion": "stretches Si–F"}, {"frequency_cm-1": 739, "symmetry": "Bu (⊥ b)", "relative_intensity": 100, "raman_active": false, "kinetic_energy": "Si 56%, F 44%", "motion": "stretches Si–F antisymmetrically"}, {"frequency_cm-1": 748, "symmetry": "Ag", "relative_intensity": null, "raman_active": true, "kinetic_energy": "Si 59%, F 41%", "motion": "stretches Si–F antisymmetrically"}]}, "structure": {"cell": {"a": 6.22, "b": 4.983, "c": 7.948, "beta": 101.75}, "sites": [["La", "2e", 0.1689, 0.25, 0.1838], ["Si", "2e", 0.3025, 0.25, 0.7155], ["F", "2e", 0.2628, 0.25, 0.4991], ["F", "2e", 0.343, 0.25, 0.9341], ["F", "2e", 0.8862, 0.25, 0.9368], ["F", "4f", 0.108, 0.0121, 0.7067], ["F", "4f", 0.498, 0.0136, 0.7255]], "relaxed_in": "r²SCAN", "starting_structure": "a guess, made by putting other elements into another crystal's structure, and relaxing or resizing it with learned potentials"}, "ground_state": {"method": "r²SCAN", "program": "dft", "energy_above_hull_meV_per_atom": 0, "magnetic_order": "none"}, "notes_on_the_results": {"notes": ["The second strongest line, at 689 cm⁻¹, is 89% as strong as the strongest, so a small error could make them change places.", "The Born charges, as means over directions and each element's atoms, are 3.99 for La, 3.95 for Si and −1.13 for F. A line's dipole needn't follow from the mean Born charges, since their principal values run from −2.19 to −0.66 for F.", "The polar mode at 43 cm⁻¹ is so soft that a small error in the forces would move it far.", "The lowest vibration at Γ, at 13 cm⁻¹, is too near zero to tell whether the crystal would distort."]}, "run_times": {"this_property": ["r²SCAN DFPT Γ-point phonons, permittivity and Born charges with their ground state (18 atoms, 40 k-points, further k-points of its own for the field's response): 35 s on 16 vCPUs (AMD EPYC)."]}}